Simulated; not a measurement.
{"material": "Cmc2₁ Bi₂SiO₅(110) on I-42d MgGeAs₂(110)", "family": "junctions of semiconductors and insulators", "design": {"substrate": "MgGeAs2", "film": "Bi2SiO5", "fit": 1}, "method": "One abrupt interface between two stoichiometric slabs in vacuum, at 0 K, with the film strained to the substrate. Indices are on the axes of each space group's standard setting. Each crystal was relaxed beforehand in r²SCAN+rVV10 in VASP. The learned potential PET-MAD ranked its faces and endings, and with D3 chose the arrangement, and but for magnetic metals and some other magnets set the film's thinning and inner displacements and each slab's far face, which DFT holds as they are. r²SCAN+rVV10 in our DFT code (PAW, 480 eV, dipole correction) relaxed up to 6 Å on each side of the interface, and the same atoms of each slab alone, for up to three pairs of endings. The values are those of the pair with the highest work of separation less the cost of its two cuts, which is the potential's less what the bare slabs gain in DFT. Band edges are those of the unstrained bulk crystals in HSE06, plus any spin–orbit shift, lined up by the atoms' potentials in each slab's middle, and followed to the interface along any field there. The spin–orbit shifts of Bi₂SiO₅ are HSE06's own, on that build. They're how far the whole zone's edges move, against the mean potential, when the coupling is turned on. The spin–orbit shifts of MgGeAs₂ are from r²SCAN in VASP.", "check_against_measurements": {"summary": "The valence offsets were compared with published measurements on 103 pairs, whatever face was measured, and the conduction offsets on 40, many of them derived from measured gaps. They were 0.91 and 0.93 eV off (root mean square). Half of the valence offsets were within 0.38 eV, but 19 missed by over 1 eV, and the worst by 3.9 eV. Sorted afterwards, those with a face that is said to be made neutral by a partly filled plane, or with a warning of a field, did no better than predicting no change, and those with a gap of over 6 eV were about 1.2 eV off. The work and the dipole are unchecked. About a fifth of the library was added after this comparison: most of its magnets, ordered alloys and semimetals, every crystal of over 24 atoms, and those with Pr, Nd or a noble gas.", "properties": {"valence offset": {"bar": "missed, with a mean error in a change of 0.92 eV, against a bar of 0.35 and 1.76 for predicting no change", "least_change_taken_as_resolved": "0.95 eV"}, "conduction offset": {"bar": "missed, with a mean error in a change of 0.70 eV, against a bar of 0.35 and 1.42 for predicting no change", "least_change_taken_as_resolved": "0.95 eV"}}}, "known_limit": "Our DFT code often warns that a k-mesh, which is shifted off Γ, lacks the crystal's symmetry. For 107 bulk crystals with that warning, the HSE06 gaps were within 0.1 eV of VASP's. Its effect on the slabs is untested.", "warnings": ["Nothing tests how far the two crystals would react in time, or whether this interface could be grown. Other faces, endings or oxygen contents can give very different values."], "caution": "Some of these results are doubtful; see the notes after them.", "substrate": {"formula": "MgGeAs2", "space_group": "I-42d", "lattice_lengths_A": [5.944, 5.944, 11.071], "face": "(110)", "cells_in_the_ending": 1, "outer_planes_before_relaxing": "MgGeAs₂, MgGeAs₂ at 2.2 Å", "on_the_relaxed_bare_face": "each element's outermost atom lies at a depth of 0.0 Å for As, 0.8 Å for Mg and 0.9 Å for Ge", "hse06_gap_eV": 1.51, "r2scan_rvv10_gap_without_spin_orbit_coupling_eV": 1.25, "spin_orbit_coupling_included": true, "bare_ionisation_energy_eV": 5.35, "bare_electron_affinity_eV": 3.84}, "film": {"formula": "Bi2SiO5", "space_group": "Cmc2_1", "lattice_lengths_A": [15.134, 5.467, 5.31], "face": "(110)", "cells_in_the_ending": 1, "outer_planes_before_relaxing": "BiO, O₃ at 1.0 Å, Si at 1.4 Å, Bi at 1.7 Å", "on_the_relaxed_bare_face": "each element's outermost atom lies at a depth of 0.0 Å for Bi, 0.5 Å for O and 1.8 Å for Si", "note": "The lattice lengths are the unstrained crystal's, and the bare levels the strained film's.", "hse06_gap_eV": 3.65, "r2scan_rvv10_gap_without_spin_orbit_coupling_eV": 3.26, "spin_orbit_coupling_included": true, "bare_ionisation_energy_eV": 5.96, "bare_electron_affinity_eV": 2.32}, "fit": "2 cells of Bi₂SiO₅(110) on 2 of MgGeAs₂(110), with [1-10] along [1-10], in 93.1 Å² and 216 atoms; the film is strained by +4.5% and +4.2% in the plane and −2.1% along its normal", "values": {"valence_offset_eV": -2.7, "conduction_offset_eV": -0.56, "work_of_separation_J_per_m2": 1.27, "shortest_distance_across_A": 1.86, "interface_dipole_eV": -2.08, "alignment": "staggered (type II), with the lower conduction edge in Bi₂SiO₅ and the higher valence edge in MgGeAs₂"}, "standard_errors": {}, "definitions": {"valence_offset_eV": "The film's valence edge less the substrate's.", "conduction_offset_eV": "The film's conduction edge less the substrate's.", "work_of_separation_J_per_m2": "The energy to part the interface into two relaxed slabs, with the film still strained.", "shortest_distance_across_A": "The shortest distance between an atom of the substrate and one of the film.", "interface_dipole_eV": "How far joining raises the film's levels against the substrate's, from where a common vacuum level puts them."}, "search": ["the learned potential PET-MAD, with D3's dispersion, relaxed 32 placings, and has a work of separation of 1.30 J/m² for this one", "MgGeAs₂ ends, before relaxing and in one cell of its face, in MgGeAs₂, MgGeAs₂ at 2.2 Å", "Bi₂SiO₅ ends, before relaxing and in one cell of its face, in BiO, O₃ at 1.0 Å, Si at 1.4 Å, Bi at 1.7 Å"], "other_endings": [], "bonding": "shortest distance across 1.86 Å (O–Ge, the film's atom first); contacts within 1.17 times their covalent radii and 0.7 Å of both atoms' shortest: O–Ge 2.1 per nm² at 1.86–1.95 Å, O–Mg 4.3 per nm² at 1.91–2.06 Å, Bi–As 3.2 per nm² at 2.65–3.06 Å", "structure": {"cell_A": [[5.084, 6.695, 0.0], [-8.817, 6.695, 0.0], [0.0, 0.0, 56.0]], "symbols": "As Mg Ge As As Mg Ge As As Mg Ge As As Mg Ge As As Mg Ge As As Mg Ge As As Mg Ge As As Mg Ge As As Mg Ge As As Mg Ge As As Mg Ge As As Mg Ge As As Mg Ge As As Mg Ge As As Mg Ge As As Mg Ge As As Mg Ge As As Mg Ge As As Mg Ge As As Mg Ge As As Mg Ge As As Mg Ge As Bi O O O O Si Bi O O Bi Si O O O O Bi Bi O O O O Si Bi O O Bi Si O O O O Bi Bi O O O O Si Bi O O Bi Si O O O O Bi Bi O O O O Si Bi O O Bi Si O O O O Bi Bi O O O O Si Bi O O Bi Si O O O O Bi Bi O O O O Si Bi O O Bi Si O O O O Bi Bi O O O O Si Bi O O Bi Si O O O O Bi Bi O O O O Si Bi O O Bi Si O O O O Bi", "substrate_atoms": 88, "positions_from_the_learned_potential_A": [[-6.35, 7.33, 6.7], [-6.0, 9.78, 7.47], [-1.38, 6.54, 7.56], [-3.6, 10.88, 7.07], [-2.93, 7.57, 9.08], [1.56, 6.7, 9.1], [-0.91, 3.31, 9.19], [1.39, 4.11, 9.36], [-3.94, 10.78, 11.21], [-1.88, 6.69, 11.33], [-6.25, 10.05, 11.34], [-6.37, 7.61, 11.4], [1.5, 4.27, 13.32], [-0.93, 3.35, 13.43], [1.61, 6.7, 13.43], [-3.03, 7.45, 13.53], [-6.51, 7.45, 15.42], [-6.28, 10.04, 15.53], [-1.87, 6.7, 15.53], [-3.84, 10.96, 15.63], [-2.91, 7.61, 17.52], [1.61, 6.7, 17.63], [-0.93, 3.35, 17.63], [1.38, 4.1, 17.73], [-3.96, 10.8, 19.63], [-1.87, 6.7, 19.73], [-6.28, 10.04, 19.73], [-6.38, 7.61, 19.83], [1.5, 4.27, 21.73], [-0.93, 3.35, 21.83], [1.61, 6.7, 21.83], [-3.03, 7.45, 21.94], [-6.48, 7.41, 23.83], [-6.21, 10.02, 23.93], [-1.9, 6.74, 23.97], [-3.76, 10.91, 24.11], [-2.66, 7.51, 26.15], [1.41, 6.77, 26.01], [-0.9, 3.32, 25.86], [1.35, 4.19, 26.03], [-4.0, 10.73, 28.28], [5.03, 6.65, 28.02], [2.43, 3.42, 28.06], [-6.5, 7.75, 27.7], [0.6, 7.33, 6.7], [0.95, 9.78, 7.47], [-8.33, 6.54, 7.56], [-1.73, 4.19, 7.07], [-1.06, 0.88, 9.08], [-5.39, 6.7, 9.1], [-2.78, 10.01, 9.19], [-0.48, 10.81, 9.36], [-2.07, 4.09, 11.21], [5.07, 6.69, 11.33], [-4.39, 3.35, 11.34], [0.58, 7.61, 11.4], [-5.45, 4.27, 13.32], [-2.8, 10.04, 13.43], [-5.34, 6.7, 13.43], [3.92, 7.45, 13.53], [0.44, 7.45, 15.42], [0.68, 10.04, 15.53], [-3.73, 13.39, 15.53], [-1.97, 4.27, 15.63], [-1.04, 0.92, 17.52], [-5.34, 6.7, 17.63], [-2.8, 10.04, 17.63], [-0.49, 10.8, 17.73], [-2.1, 4.1, 19.63], [-3.73, 13.39, 19.73], [0.68, 10.04, 19.73], [0.57, 7.61, 19.83], [-5.45, 4.27, 21.73], [-2.8, 10.04, 21.83], [-5.34, 6.7, 21.83], [3.92, 7.45, 21.94], [0.39, 7.52, 23.76], [0.57, 10.11, 24.04], [-3.73, 13.35, 23.94], [-2.05, 4.3, 23.96], [-1.16, 0.9, 25.85], [-5.09, 6.64, 25.89], [-2.85, 9.95, 26.19], [-0.52, 10.79, 26.38], [-2.12, 4.31, 27.72], [-1.36, 7.07, 29.63], [0.88, 9.69, 28.08], [0.98, 7.36, 28.43], [-1.94, 5.53, 49.3], [-4.29, 9.15, 48.79], [-6.4, 6.9, 48.71], [-3.31, 5.7, 47.75], [-2.69, 11.17, 47.71], [-3.56, 9.85, 47.52], [-3.8, 3.36, 47.56], [-2.54, 8.69, 46.87], [-4.85, 10.17, 46.52], [-4.66, 6.9, 46.25], [-1.61, 7.74, 45.84], [-2.69, 6.75, 45.15], [-7.07, 6.66, 45.79], [-4.92, 4.9, 45.58], [-0.86, 8.77, 44.85], [-1.85, 10.95, 44.74], [-3.24, 4.53, 44.07], [-5.17, 7.58, 43.99], [-2.71, 12.5, 43.28], [-0.54, 10.77, 43.07], [-3.6, 9.72, 43.1], [-4.45, 8.38, 42.77], [-0.23, 8.53, 42.54], [-3.44, 7.29, 42.0], [-5.73, 8.86, 41.79], [-6.08, 5.43, 41.25], [-2.65, 6.18, 41.03], [-3.7, 4.98, 40.72], [-3.21, 11.8, 40.72], [-1.06, 10.09, 40.52], [-2.1, 7.08, 39.8], [-3.06, 9.4, 39.68], [0.64, 9.72, 39.08], [-6.34, 6.03, 38.95], [-3.88, 10.95, 38.25], [-1.71, 9.23, 38.04], [-4.78, 8.17, 38.06], [-5.63, 6.83, 37.74], [-1.41, 6.98, 37.51], [-4.62, 5.74, 36.97], [-6.9, 7.32, 36.76], [-2.17, 10.58, 36.22], [-3.82, 4.63, 35.99], [0.21, 10.13, 35.68], [-4.38, 10.25, 35.69], [-2.24, 8.54, 35.49], [-3.29, 5.52, 34.74], [-4.25, 7.88, 34.68], [-0.5, 8.2, 34.08], [-2.51, 11.15, 33.86], [-5.14, 9.44, 33.3], [-3.06, 7.68, 32.89], [-6.01, 6.66, 33.28], [-6.8, 5.35, 32.77], [-2.56, 5.45, 32.53], [-0.66, 11.01, 31.99], [-2.87, 12.7, 31.76], [-3.49, 9.12, 31.22], [0.03, 9.8, 31.08], [-1.01, 8.59, 30.94], [-5.53, 8.46, 30.86], [-3.27, 7.39, 29.92], [-4.64, 3.82, 29.68], [-5.29, 6.63, 29.78], [-6.35, 8.87, 49.3], [0.12, 5.8, 48.79], [-1.99, 3.55, 48.71], [1.1, 2.35, 47.75], [1.72, 7.83, 47.71], [0.85, 6.51, 47.52], [-8.21, 6.71, 47.56], [1.87, 5.34, 46.87], [-0.44, 6.82, 46.52], [-0.25, 3.56, 46.25], [2.8, 4.39, 45.84], [1.71, 3.41, 45.15], [-2.66, 3.31, 45.79], [-0.52, 1.55, 45.58], [3.55, 5.42, 44.85], [2.56, 7.6, 44.74], [-7.65, 7.88, 44.07], [-0.76, 4.23, 43.99], [1.7, 9.15, 43.28], [3.87, 7.42, 43.07], [0.81, 6.37, 43.1], [-0.05, 5.03, 42.77], [-4.64, 11.88, 42.54], [0.96, 3.94, 42.0], [-1.32, 5.52, 41.79], [-1.67, 2.09, 41.25], [1.76, 2.83, 41.03], [0.71, 1.63, 40.72], [1.2, 8.45, 40.72], [3.34, 6.74, 40.52], [2.31, 3.73, 39.8], [1.34, 6.05, 39.68], [-3.76, 13.07, 39.08], [-1.93, 2.69, 38.95], [0.52, 7.61, 38.25], [2.7, 5.88, 38.04], [-0.37, 4.82, 38.06], [-1.22, 3.48, 37.74], [-5.81, 10.33, 37.51], [-0.21, 2.4, 36.97], [-2.49, 3.97, 36.76], [2.24, 7.23, 36.22], [0.58, 1.28, 35.99], [4.62, 6.78, 35.68], [0.03, 6.9, 35.69], [2.17, 5.19, 35.49], [1.13, 2.18, 34.76], [0.17, 4.55, 34.62], [-4.9, 11.54, 34.08], [1.89, 7.89, 33.93], [-0.72, 6.12, 33.28], [1.38, 4.28, 32.82], [-1.64, 3.39, 33.21], [-2.42, 2.04, 32.8], [-7.0, 8.69, 32.56], [3.73, 7.68, 32.12], [1.45, 9.27, 31.77], [1.36, 5.68, 31.06], [4.49, 6.55, 31.13], [3.54, 5.25, 31.09], [-1.03, 5.34, 30.64], [1.3, 3.99, 29.54], [-0.31, 0.64, 29.78], [-0.82, 3.29, 29.86]], "relaxed_positions_A": [[-6.35, 7.33, 6.7], [-6.0, 9.78, 7.47], [-1.38, 6.54, 7.56], [-3.6, 10.88, 7.07], [-2.93, 7.57, 9.08], [1.56, 6.7, 9.1], [-0.91, 3.31, 9.19], [1.39, 4.11, 9.36], [-3.94, 10.78, 11.21], [-1.88, 6.69, 11.33], [-6.25, 10.05, 11.34], [-6.37, 7.61, 11.4], [1.5, 4.27, 13.32], [-0.93, 3.35, 13.43], [1.61, 6.7, 13.43], [-3.03, 7.45, 13.53], [-6.51, 7.45, 15.42], [-6.28, 10.04, 15.53], [-1.87, 6.7, 15.53], [-3.84, 10.96, 15.63], [-2.91, 7.61, 17.52], [1.61, 6.7, 17.63], [-0.93, 3.35, 17.63], [1.38, 4.1, 17.73], [-3.96, 10.8, 19.63], [-1.87, 6.7, 19.73], [-6.28, 10.04, 19.73], [-6.38, 7.61, 19.83], [1.5, 4.27, 21.73], [-0.93, 3.35, 21.83], [1.61, 6.7, 21.83], [-3.03, 7.45, 21.94], [-6.48, 7.41, 23.83], [-6.2, 10.02, 23.91], [-1.89, 6.74, 23.97], [-3.76, 10.91, 24.13], [-2.63, 7.5, 26.18], [1.43, 6.77, 26.0], [-0.9, 3.33, 25.85], [1.37, 4.19, 26.04], [-3.97, 10.69, 28.3], [5.04, 6.63, 28.02], [2.44, 3.41, 28.07], [-6.5, 7.74, 27.69], [0.6, 7.33, 6.7], [0.95, 9.78, 7.47], [-8.33, 6.54, 7.56], [-1.73, 4.19, 7.07], [-1.06, 0.88, 9.08], [-5.39, 6.7, 9.1], [-2.78, 10.01, 9.19], [-0.48, 10.81, 9.36], [-2.07, 4.09, 11.21], [5.07, 6.69, 11.33], [-4.39, 3.35, 11.34], [0.58, 7.61, 11.4], [-5.45, 4.27, 13.32], [-2.8, 10.04, 13.43], [-5.34, 6.7, 13.43], [3.92, 7.45, 13.53], [0.44, 7.45, 15.42], [0.68, 10.04, 15.53], [-3.73, 13.39, 15.53], [-1.97, 4.27, 15.63], [-1.04, 0.92, 17.52], [-5.34, 6.7, 17.63], [-2.8, 10.04, 17.63], [-0.49, 10.8, 17.73], [-2.1, 4.1, 19.63], [-3.73, 13.39, 19.73], [0.68, 10.04, 19.73], [0.57, 7.61, 19.83], [-5.45, 4.27, 21.73], [-2.8, 10.04, 21.83], [-5.34, 6.7, 21.83], [3.92, 7.45, 21.94], [0.39, 7.51, 23.77], [0.56, 10.1, 24.03], [-3.73, 13.35, 23.94], [-2.05, 4.3, 23.96], [-1.14, 0.91, 25.86], [-5.06, 6.64, 25.86], [-2.85, 9.94, 26.2], [-0.52, 10.78, 26.39], [-2.1, 4.34, 27.71], [-1.41, 7.07, 29.55], [0.91, 9.72, 28.09], [0.96, 7.38, 28.44], [-1.97, 5.53, 49.26], [-4.32, 9.15, 48.75], [-6.44, 6.9, 48.68], [-3.34, 5.7, 47.71], [-2.72, 11.18, 47.67], [-3.59, 9.86, 47.48], [-3.84, 3.36, 47.53], [-2.58, 8.69, 46.83], [-4.88, 10.17, 46.48], [-4.69, 6.91, 46.21], [-1.65, 7.74, 45.8], [-2.73, 6.76, 45.12], [-7.1, 6.66, 45.76], [-4.96, 4.9, 45.54], [-0.89, 8.77, 44.81], [-1.88, 10.95, 44.7], [-3.27, 4.53, 44.03], [-5.2, 7.58, 43.95], [-2.75, 12.5, 43.24], [-0.57, 10.77, 43.04], [-3.64, 9.72, 43.06], [-4.49, 8.38, 42.73], [-0.27, 8.53, 42.51], [-3.48, 7.29, 41.97], [-5.76, 8.87, 41.75], [-6.11, 5.44, 41.22], [-2.69, 6.18, 40.99], [-3.73, 4.98, 40.68], [-3.24, 11.8, 40.68], [-1.1, 10.09, 40.48], [-2.13, 7.08, 39.77], [-3.1, 9.4, 39.65], [0.61, 9.72, 39.04], [-6.37, 6.04, 38.92], [-3.92, 10.96, 38.21], [-1.74, 9.23, 38.0], [-4.81, 8.17, 38.03], [-5.66, 6.83, 37.7], [-1.44, 6.99, 37.47], [-4.65, 5.75, 36.93], [-6.93, 7.32, 36.72], [-2.2, 10.58, 36.18], [-3.86, 4.63, 35.96], [0.18, 10.13, 35.65], [-4.42, 10.25, 35.65], [-2.27, 8.54, 35.45], [-3.32, 5.53, 34.71], [-4.28, 7.86, 34.63], [-0.55, 8.2, 34.04], [-2.51, 11.18, 33.88], [-5.16, 9.44, 33.26], [-3.05, 7.69, 32.88], [-6.01, 6.67, 33.25], [-6.81, 5.35, 32.77], [-2.59, 5.48, 32.47], [-0.7, 11.0, 31.99], [-2.91, 12.7, 31.78], [-3.51, 9.15, 31.15], [0.0, 9.81, 31.06], [-1.05, 8.6, 30.88], [-5.57, 8.49, 30.82], [-3.3, 7.35, 29.96], [-4.63, 3.86, 29.69], [-5.34, 6.63, 29.8], [-6.38, 8.88, 49.26], [0.08, 5.8, 48.75], [-2.03, 3.55, 48.68], [1.06, 2.35, 47.71], [1.69, 7.83, 47.67], [0.82, 6.51, 47.48], [-8.25, 6.71, 47.53], [1.83, 5.34, 46.83], [-0.47, 6.83, 46.48], [-0.28, 3.56, 46.21], [2.76, 4.39, 45.8], [1.68, 3.41, 45.12], [-2.69, 3.31, 45.76], [-0.55, 1.56, 45.54], [3.51, 5.42, 44.81], [2.52, 7.6, 44.7], [-7.68, 7.88, 44.03], [-0.79, 4.23, 43.95], [1.66, 9.15, 43.24], [3.84, 7.43, 43.04], [0.77, 6.37, 43.06], [-0.08, 5.03, 42.73], [-4.67, 11.88, 42.51], [0.93, 3.94, 41.97], [-1.35, 5.52, 41.75], [-1.7, 2.09, 41.22], [1.72, 2.83, 40.99], [0.68, 1.63, 40.68], [1.17, 8.45, 40.68], [3.31, 6.74, 40.48], [2.28, 3.74, 39.77], [1.31, 6.05, 39.65], [-3.8, 13.07, 39.04], [-1.97, 2.69, 38.92], [0.49, 7.61, 38.21], [2.66, 5.88, 38.0], [-0.4, 4.83, 38.03], [-1.25, 3.49, 37.7], [-5.85, 10.34, 37.47], [-0.24, 2.4, 36.93], [-2.52, 3.97, 36.72], [2.21, 7.24, 36.18], [0.55, 1.29, 35.96], [4.59, 6.78, 35.65], [-0.01, 6.9, 35.65], [2.14, 5.2, 35.45], [1.11, 2.19, 34.74], [0.14, 4.54, 34.57], [-4.96, 11.53, 34.03], [1.88, 7.91, 33.94], [-0.75, 6.13, 33.24], [1.39, 4.29, 32.82], [-1.66, 3.4, 33.17], [-2.45, 2.05, 32.78], [-7.02, 8.73, 32.52], [3.7, 7.68, 32.09], [1.41, 9.25, 31.76], [1.35, 5.74, 30.99], [4.48, 6.56, 31.12], [3.52, 5.26, 31.04], [-1.04, 5.36, 30.61], [1.3, 4.01, 29.53], [-0.28, 0.65, 29.77], [-0.8, 3.31, 29.86]], "largest_force_eV_per_A": 0.062}, "notes_on_the_results": {"warnings": ["The joined cell has rearranged, moving an atom of Mg in MgGeAs₂ by 1.5 Å, and another search could end elsewhere.", "The comparison with measurements had no search of the whole zone, and took every spin–orbit shift from r²SCAN, so it doesn't test how the edges of Bi₂SiO₅ are found here."]}, "run_times": ["structure search with the learned potential PET-MAD and D3 (216 atoms): 616 s on 16 vCPUs (Intel Xeon).", "r²SCAN+rVV10 potentials and edges of a bulk crystal in our DFT code, 2 runs (8 to 16 atoms): 6 s each on 16 vCPUs (AMD EPYC).", "HSE06 band edges of a bulk crystal in our DFT code, 2 runs (8 to 16 atoms): 21 s each on 16 vCPUs (AMD EPYC).", "r²SCAN+rVV10 relaxation of a slab in our DFT code, 3 runs (88 to 216 atoms): 75 to 809 s each on 16 vCPUs (AMD EPYC).", "r²SCAN+rVV10 single point of a slab in our DFT code, 3 runs (88 to 216 atoms): 75 to 453 s each on 16 vCPUs (AMD EPYC, Intel Xeon).", "HSE06 band edges of MgGeAs₂, at listed points and over the zone, in our DFT code (8 atoms): 18 s on 16 vCPUs (AMD EPYC).", "HSE06 band edges of Bi₂SiO₅, at listed points and over the zone, in our DFT code (16 atoms): 19 s on 16 vCPUs (AMD EPYC).", "HSE06 band edges of Bi₂SiO₅ over the zone, without and with spin–orbit coupling, each started from r²SCAN, in our DFT code (16 atoms): 125 s on 16 vCPUs (Intel Xeon)."]}